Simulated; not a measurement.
{"series": "The size of Fe on a site of B in crystals with a gap, at the charge 0", "what_changes": "the host", "about": "These values are gathered from the members' own records, and the series may have further members that aren't given here. A pair of members is compared in the methods that have both. The methods disagree on it if two put it in opposite orders, each by more than any stated margin, and it's otherwise too close to tell if one is within that margin. Signs are counted likewise. A percentage is null where the mean size is within the margin. Agreement between methods doesn't show that they're right.", "quantities": [{"quantity": "the relaxation volume, in Å³", "methods_and_checks": ["Plane-wave PAW DFT, from supercells' stresses, with each method on its own lattice. Against measurements, and as a share of their mean size, HSE06 missed the volumes of 12 dopants in Si, Ge, GaAs and diamond by 20% on average, the pressure shifts of 16 levels in Si, Ge, GaAs and InP by 19%, and the traceless dipoles of 6 defects in Si and diamond by 26%, with every clear sign right. Most of those levels' shifts are largely the band's own. No other host was checked, and so no oxide or nitride."], "members": [{"member": "zinc-blende BAs", "HSE06": 15.7, "DD-r²SCAN": 15.5, "r²SCAN": 15.2}, {"member": "zinc-blende BN", "HSE06": 10.2, "DD-r²SCAN": 10.3, "r²SCAN": 10.2}], "agreement": {"margin": 0.7, "all methods": {"on_each_member's_sign": {"agree": 2, "disagree": 0}, "on_each_pair's_order": {"agree": 1, "disagree": 0}}, "DD-r²SCAN against HSE06": {"on_each_member's_sign": {"agree": 2, "disagree": 0}, "on_each_pair's_order": {"agree": 1, "disagree": 0}, "mean_difference": -0.05, "mean_absolute_difference_as_percent_of_the_mean_size": 1.2, "mean_absolute_difference_in_changes_between_members_as_percent_of_their_mean_size": 5.5}, "r²SCAN against HSE06": {"on_each_member's_sign": {"agree": 2, "disagree": 0}, "on_each_pair's_order": {"agree": 1, "disagree": 0}, "mean_difference": -0.25, "mean_absolute_difference_as_percent_of_the_mean_size": 1.9, "mean_absolute_difference_in_changes_between_members_as_percent_of_their_mean_size": 9.1}}}]}